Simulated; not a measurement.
{"series": "Ir clusters on bare hexagonal La₂O₃(0001)", "what_changes": "the number of atoms", "about": "These values are gathered from the members' own records, and the series may have further members that aren't given here. A pair of members is compared in the methods that have both. The methods disagree on it if two put it in opposite orders, each by more than any stated margin, and it's otherwise too close to tell if one is within that margin. Signs are counted likewise. A percentage is null where the mean size is within the margin. Agreement between methods doesn't show that they're right.", "quantities": [{"quantity": "energy per atom over the bulk metal, in eV", "methods_and_checks": ["Slab DFT in our DFT code, on the lowest flat and heaped clusters that a search with learned potentials and DFT found. Each semilocal method relaxed those, and any hybrid's or VASP's values are single points. A positive binding is a gain. One that breaks or much stretches a bond of the slab counts as reacted, and is used only where no other was found, or where most clusters react. A cluster is heaped if an atom sits on top of others, or stands over 1.2 Å above one and clearly further from the slab, so an upright one counts. Any other is called flat, and can be tilted, puckered or even three-dimensional. Either may be a saddle. This method missed our own marks against measurements. In r²SCAN+rVV10, dimers' binding on metals had a median error of 47% (0.09 eV; always guessing the measured median gives 34%), too strong in 6 of 14, with the right sign in 10 of 11 changes over 0.1 eV. Lone atoms' binding, nearly all on metals, had a median error of 26% (0.53 eV; always guessing the measured median gives 15%), too strong in 21 of 26, with the right sign in 48 of 62 changes over 0.1 eV. Whether the flat cluster of six is the lower gave the observed wetting in 50 of 59 pairs, and wrongly said 'wets' in 9 and 'does not wet' in 0, while guessing that metals alone are wetted gets 50. No nitride, silica or passivated face was among these. The search can miss a form's lowest cluster, and the slab, its mesh or a sheet's cell can be too small. A search of twice the effort from another seed, on 25 random pairs whose surface mostly stays intact, ended over 0.1 eV lower for 8 of 129 structures and as much higher for 1 (by at most 1.2 eV, or 11% of that one's binding against free atoms). It found 6 forms that the first hadn't, and missed 3. With a denser mesh (and a metal one layer thicker) or a wider sheet, the binding per atom of 12 clusters of four against free atoms moved by at most 0.09 eV (2%). Heaped less flat moved by at most 0.11 eV (10% of its mean size), but for one case whose new search missed the lowest heap, by 2.0 eV."], "members": [{"member": "2 atoms", "note": "The surface reacts, and a lower structure may well have been missed.", "r²SCAN+rVV10": 3.42, "PBEsol": 3.38, "rev-vdW-DF2": 3.28}, {"member": "3 atoms", "note": "The surface reacts, and a lower structure may well have been missed.", "r²SCAN+rVV10": 2.96, "PBEsol": 2.87, "rev-vdW-DF2": 2.86}], "agreement": {"margin": 0.04, "all methods": {"on_each_member's_sign": {"agree": 2, "disagree": 0}, "on_each_pair's_order": {"agree": 1, "disagree": 0}}, "PBEsol against r²SCAN+rVV10": {"on_each_member's_sign": {"agree": 2, "disagree": 0}, "on_each_pair's_order": {"agree": 1, "disagree": 0}, "mean_difference": -0.065, "mean_absolute_difference_as_percent_of_the_mean_size": 2.0, "mean_absolute_difference_in_changes_between_members_as_percent_of_their_mean_size": 10.9}, "rev-vdW-DF2 against r²SCAN+rVV10": {"on_each_member's_sign": {"agree": 2, "disagree": 0}, "on_each_pair's_order": {"agree": 1, "disagree": 0}, "mean_difference": -0.12, "mean_absolute_difference_as_percent_of_the_mean_size": 3.8, "mean_absolute_difference_in_changes_between_members_as_percent_of_their_mean_size": 8.7}}}]}